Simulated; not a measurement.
{"material": "Pm-3n V₃Sb(110) on Pnma Sb₂Se₃(100)", "family": "metals on semiconductors and insulators", "design": {"substrate": "Sb2Se3", "film": "V3Sb", "fit": 1}, "method": "One abrupt interface between two stoichiometric slabs in vacuum, at 0 K, with the film strained to the substrate. Indices are on the axes of each space group's standard setting. Each crystal was relaxed beforehand in r²SCAN+rVV10 in VASP. The learned potential PET-MAD ranked its faces and endings, and with D3 chose the arrangement, and but for magnetic metals and some other magnets set the film's thinning and inner displacements and each slab's far face, which DFT holds as they are. r²SCAN+rVV10 in our DFT code (PAW, 480 eV, dipole correction) relaxed up to 6 Å on each side of the interface, and the same atoms of each slab alone, for up to three pairs of endings. The values are those of the pair with the highest work of separation less the cost of its two cuts, which is the potential's less what the bare slabs gain in DFT. Band edges are those of the unstrained bulk crystals in HSE06, plus any spin–orbit shift from r²SCAN in VASP, lined up by the atoms' potentials in each slab's middle, and followed to the interface along any field there.", "check_against_measurements": {"summary": "The barriers were compared with published measurements on 249 pairs, whatever face was measured and with a pair's two barriers related by its measured gap, and were 0.45 eV off for electrons and 0.53 for holes (root mean square), with the largest misses on wide gaps. Their differences between two substrates under one metal beat predicting none, though for electrons only narrowly without the gaps of over 5 eV, but those between two metals on one substrate didn't: they were 0.44 eV off against 0.38, though 70% of those measured at 0.2 eV or more had the right sign. The works were compared with those of 62 pairs, mostly from liquid drops on ceramics or glass and then raised by 28% (the median by which the solid metals' calculated surface energies exceed their liquids' measured surface tensions), and were 0.76 J/m² too high on average, most of all on nitrides, SiC and diamond, and their differences were worse than predicting none (1.04 against 0.54 J/m²). The dipole is unchecked. Where two metals' barriers were calculated to differ by 0.65 eV or more, the measured difference was typically a third of that, so a ranking of metals is the calculation's, and may not hold in real contacts. The 25 electron barriers that were calculated at 0.6 eV or less, with 1.5 eV or more for holes, were 0.5 eV too low on average. About a fifth of the library was added after this comparison: most of its magnets, ordered alloys and semimetals, every crystal of over 24 atoms, and those with Pr, Nd or a noble gas. Eleven electron barriers with those metals, seven of them Cr's, were then 0.77 eV off, or 0.43 without Cr on BN, which was 2.2 eV too low. Three more were stopped unfinished.", "properties": {"electron barrier": {"bar": "missed, with an error in a change of substrate of 0.63 eV, against a bar of 0.40 and 1.31 for predicting no change", "least_change_taken_as_resolved": "0.65 eV"}, "hole barrier": {"bar": "missed, with an error in a change of substrate of 0.80 eV, against a bar of 0.40 and 1.71 for predicting no change", "least_change_taken_as_resolved": "0.8 eV"}}, "failed": {"a barrier's change between two metals on one substrate": "an error of 0.44 eV, against a bar of 0.40 and 0.38 for predicting no change", "work of separation": "an error in a change of 1.04 J/m², against a bar of 0.45 and 0.54 for predicting no change"}}, "known_limit": "Against measurements of liquid metals on crystals with a gap, this method's works of separation did worse than predicting no change. They are those of ideal, clean faces, and can be many times the measured ones, above all on diamond, SiC and nitrides.", "warnings": ["Nothing tests how far the two crystals would react in time, or whether this interface could be grown. Other faces, endings or oxygen contents can give very different values."], "caution": "Some of these results are doubtful; see the notes after them.", "substrate": {"formula": "Sb2Se3", "space_group": "Pnma", "lattice_lengths_A": [11.993, 3.991, 11.636], "face": "(100)", "cells_in_the_ending": 1, "outer_planes_before_relaxing": "Se, SbSe at 0.9 Å, SbSe at 2.0 Å, SbSe at 3.0 Å", "on_the_relaxed_bare_face": "each element's outermost atom lies at a depth of 0.0 Å for Se and 0.9 Å for Sb", "hse06_gap_eV": 1.34, "r2scan_rvv10_gap_without_spin_orbit_coupling_eV": 1.12, "spin_orbit_coupling_included": true, "bare_ionisation_energy_eV": 5.47, "bare_electron_affinity_eV": 4.13}, "film": {"formula": "V3Sb", "space_group": "Pm-3n", "lattice_lengths_A": [4.899, 4.899, 4.899], "face": "(110)", "cells_in_the_ending": 1, "outer_planes_before_relaxing": "V₂, V₂ at 0.9 Å, V₂ at 1.7 Å, Sb₂ at 2.6 Å", "on_the_relaxed_bare_face": "each element's outermost atom lies at a depth of 0.0 Å for V and 2.5 Å for Sb", "note": "The lattice lengths are the unstrained crystal's, and the bare levels the strained film's.", "bare_work_function_eV": 3.84}, "fit": "4 cells of V₃Sb(110) on 3 of Sb₂Se₃(100), with [1-1-2] along [010], in 139.3 Å² and 248 atoms; the film is strained by +2.9% and −0.2% in the plane and −0.8% along its normal", "values": {"electron_barrier_eV": 0.69, "hole_barrier_eV": 0.65, "work_of_separation_J_per_m2": 3.72, "shortest_distance_across_A": 2.4, "interface_dipole_eV": -0.98}, "standard_errors": {}, "definitions": {"electron_barrier_eV": "The substrate's conduction edge less the Fermi level.", "hole_barrier_eV": "The Fermi level less the substrate's valence edge.", "work_of_separation_J_per_m2": "The energy to part the interface into two relaxed slabs, with the film still strained.", "shortest_distance_across_A": "The shortest distance between an atom of the substrate and one of the film.", "interface_dipole_eV": "How far joining raises the film's levels against the substrate's, from where a common vacuum level puts them."}, "search": ["the learned potential PET-MAD, with D3's dispersion, relaxed 32 placings of 3 pairs of endings, and has a work of separation of 3.94 J/m² for this one", "Sb₂Se₃ ends, before relaxing and in one cell of its face, in Se, SbSe at 0.9 Å, SbSe at 2.0 Å, SbSe at 3.0 Å", "V₃Sb ends, before relaxing and in one cell of its face, in V₂, V₂ at 0.9 Å, V₂ at 1.7 Å, Sb₂ at 2.6 Å"], "other_endings": [], "bonding": "shortest distance across 2.40 Å (V–Se, the film's atom first); contacts within 1.17 times their covalent radii and 0.7 Å of both atoms' shortest: V–Se 25.1 per nm² at 2.40–2.81 Å, V–Sb 16.5 per nm² at 2.61–2.98 Å", "structure": {"cell_A": [[-11.974, 0.0, 0.0], [-3.991, -11.636, 0.0], [0.0, 0.0, 50.4]], "symbols": "Se Sb Se Se Sb Sb Se Se Sb Se Se Sb Se Se Sb Sb Se Se Sb Se Se Sb Se Se Sb Sb Se Se Sb Se Se Sb Se Se Sb Sb Se Se Sb Se Se Sb Se Se Sb Sb Se Se Sb Se Se Sb Se Se Sb Sb Se Se Sb Se Se Sb Se Se Sb Sb Se Se Sb Se Se Sb Se Se Sb Sb Se Se Sb Se Se Sb Se Se Sb Sb Se Se Sb Se Se Sb Se Se Sb Sb Se Se Sb Se Se Sb Se Se Sb Sb Se Se Sb Se Se Sb Se Se Sb Sb Se Se Sb Se Sb Sb V V V V V V Sb Sb V V V V V V Sb Sb V V V V V V Sb Sb V V V V V V Sb Sb V V V V V V Sb Sb V V V V V V Sb Sb V V V V V V Sb Sb V V V V V V Sb Sb V V V V V V Sb Sb V V V V V V Sb Sb V V V V V V Sb Sb V V V V V V Sb Sb V V V V V V Sb Sb V V V V V V Sb Sb V V V V V V Sb Sb V V V V V V", "substrate_atoms": 120, "positions_from_the_learned_potential_A": [[-10.98, -9.42, 6.73], [-8.99, -11.11, 7.6], [-8.99, -6.36, 7.55], [-10.98, -1.55, 8.73], [-10.98, -7.59, 8.79], [-8.99, -3.76, 9.71], [-8.98, -10.14, 9.98], [-10.98, -5.22, 10.81], [-10.98, -0.42, 11.06], [-8.98, -2.25, 11.88], [-10.98, -8.07, 12.84], [-8.98, -6.26, 13.62], [-8.98, -11.0, 13.83], [-10.98, -4.33, 14.72], [-10.98, -9.64, 15.0], [-8.98, -2.0, 15.72], [-8.98, -7.3, 16.0], [-10.98, -0.63, 16.89], [-10.98, -5.38, 17.1], [-8.98, -3.57, 17.88], [-10.98, -9.39, 18.83], [-8.98, -11.2, 19.61], [-8.98, -6.45, 19.82], [-10.98, -1.49, 20.71], [-10.98, -7.81, 20.99], [-8.98, -3.82, 21.71], [-8.98, -10.15, 21.99], [-10.98, -5.18, 22.88], [-10.98, -0.44, 23.1], [-8.98, -2.25, 23.87], [-11.48, -8.26, 24.76], [-8.76, -5.21, 25.55], [-9.17, -11.07, 25.78], [-10.88, -5.26, 27.12], [-11.22, -9.66, 26.86], [-9.58, -1.55, 27.95], [-9.12, -8.22, 28.63], [-15.1, -10.44, 30.27], [-11.2, -7.17, 30.11], [-10.87, -3.31, 30.29], [-6.99, -9.42, 6.73], [-5.0, -11.11, 7.6], [-5.0, -6.36, 7.55], [-6.99, -1.55, 8.73], [-6.99, -7.59, 8.79], [-4.99, -3.76, 9.71], [-4.99, -10.14, 9.98], [-6.99, -5.22, 10.81], [-6.99, -0.42, 11.06], [-4.99, -2.25, 11.88], [-6.99, -8.07, 12.84], [-4.99, -6.26, 13.62], [-4.99, -11.0, 13.83], [-6.99, -4.33, 14.72], [-6.99, -9.64, 15.0], [-4.99, -2.0, 15.72], [-4.99, -7.3, 16.0], [-6.99, -0.63, 16.89], [-6.99, -5.38, 17.1], [-4.99, -3.57, 17.88], [-6.99, -9.39, 18.83], [-4.99, -11.2, 19.61], [-4.99, -6.45, 19.82], [-6.99, -1.49, 20.71], [-6.99, -7.81, 20.99], [-4.99, -3.82, 21.71], [-4.99, -10.15, 21.99], [-6.99, -5.18, 22.88], [-6.99, -0.44, 23.1], [-4.99, -2.25, 23.87], [-7.58, -7.58, 25.0], [-4.68, -5.93, 26.03], [-4.99, -11.33, 26.18], [-7.1, -4.21, 27.21], [-7.37, -9.4, 26.79], [-8.25, -11.54, 29.17], [-5.26, -7.49, 28.09], [-11.45, -11.19, 30.0], [-7.06, -4.9, 29.95], [-5.74, -2.2, 29.53], [-14.97, -9.42, 6.73], [-12.98, -11.11, 7.6], [-12.98, -6.36, 7.55], [-2.99, -1.55, 8.73], [-3.0, -7.59, 8.79], [-12.98, -3.76, 9.71], [-12.97, -10.14, 9.98], [-3.0, -5.22, 10.81], [-3.0, -0.42, 11.06], [-1.0, -2.25, 11.88], [-2.99, -8.07, 12.84], [-12.97, -6.26, 13.62], [-12.97, -11.0, 13.83], [-2.99, -4.33, 14.72], [-14.97, -9.64, 15.0], [-1.0, -2.0, 15.72], [-12.97, -7.3, 16.0], [-2.99, -0.63, 16.89], [-2.99, -5.38, 17.1], [-12.97, -3.57, 17.88], [-14.97, -9.39, 18.83], [-12.97, -11.2, 19.61], [-12.97, -6.45, 19.82], [-2.99, -1.49, 20.71], [-2.99, -7.81, 20.99], [-12.97, -3.82, 21.71], [-12.97, -10.15, 21.99], [-2.99, -5.18, 22.88], [-2.99, -0.44, 23.1], [-1.0, -2.25, 23.87], [-3.33, -8.03, 24.94], [-12.71, -5.9, 25.37], [-13.27, -11.25, 26.17], [-2.55, -4.88, 27.11], [-3.33, -9.41, 27.09], [-12.44, -1.65, 27.83], [-13.15, -8.25, 28.43], [-6.68, -9.13, 30.37], [-2.86, -6.05, 30.1], [-2.63, -2.09, 30.32], [-6.94, -9.04, 43.67], [-6.91, -4.68, 43.67], [-8.43, -2.48, 42.78], [-9.42, -5.42, 42.78], [-6.93, -6.86, 41.92], [-4.94, -5.41, 41.87], [-7.48, -3.91, 41.11], [-10.38, -4.0, 41.12], [-8.93, -6.13, 40.22], [-4.93, -7.59, 40.22], [-6.4, -5.42, 39.41], [-7.46, -8.31, 39.41], [-8.93, -3.96, 38.55], [-6.93, -2.5, 38.51], [-5.45, -6.86, 37.66], [-8.41, -6.87, 37.66], [-6.93, -9.05, 36.81], [-6.93, -4.68, 36.82], [-8.41, -2.5, 35.97], [-9.44, -5.41, 36.0], [-6.94, -6.86, 35.15], [-4.94, -5.41, 35.1], [-7.46, -3.95, 34.22], [-10.36, -3.94, 34.25], [-8.9, -6.14, 33.42], [-4.97, -7.58, 33.43], [-6.36, -5.44, 32.55], [-7.49, -8.3, 32.54], [-8.89, -3.95, 31.77], [-6.91, -2.57, 31.68], [-5.33, -6.94, 30.71], [-8.53, -7.0, 30.82], [-2.95, -6.14, 43.67], [-2.92, -1.77, 43.67], [-8.43, -11.21, 42.78], [-5.43, -2.51, 42.78], [-2.94, -3.95, 41.92], [-0.94, -2.5, 41.87], [-3.49, -1.0, 41.11], [-6.39, -1.09, 41.12], [-4.93, -3.22, 40.22], [-12.92, -4.69, 40.22], [-2.41, -2.51, 39.41], [-3.47, -5.4, 39.41], [-4.93, -1.05, 38.55], [-6.93, -11.23, 38.51], [-1.46, -3.95, 37.66], [-4.42, -3.96, 37.66], [-2.94, -6.14, 36.81], [-2.94, -1.77, 36.82], [-8.41, -11.22, 35.96], [-5.46, -2.49, 36.0], [-2.98, -3.94, 35.19], [-0.94, -2.47, 35.15], [-3.47, -1.03, 34.23], [-6.41, -1.02, 34.18], [-4.95, -3.22, 33.44], [-12.93, -4.65, 33.58], [-2.38, -2.57, 32.67], [-3.49, -5.37, 32.65], [-4.86, -1.11, 31.71], [-6.91, -11.36, 31.68], [-13.22, -4.04, 31.0], [-4.47, -3.88, 30.84], [-10.94, -3.23, 43.67], [-14.9, -10.5, 43.67], [-4.44, -8.3, 42.78], [-5.43, -11.24, 42.78], [-10.92, -1.05, 41.92], [-12.92, -11.23, 41.87], [-3.49, -9.73, 41.11], [-6.39, -9.82, 41.12], [-0.94, -0.32, 40.22], [-8.93, -1.78, 40.22], [-14.39, -11.24, 39.41], [-11.45, -2.49, 39.41], [-4.93, -9.77, 38.55], [-2.94, -8.32, 38.51], [-9.44, -1.05, 37.66], [-0.42, -1.05, 37.66], [-10.92, -3.23, 36.81], [-14.91, -10.5, 36.82], [-4.41, -8.33, 36.0], [-5.46, -11.22, 36.0], [-10.9, -1.05, 35.14], [-12.91, -11.24, 35.09], [-3.47, -9.77, 34.24], [-6.42, -9.81, 34.24], [-0.93, -0.35, 33.44], [-8.9, -1.74, 33.37], [-14.38, -11.25, 32.53], [-11.44, -2.47, 32.58], [-4.92, -9.81, 31.89], [-2.96, -8.29, 31.8], [-9.5, -1.01, 30.76], [-0.36, -1.04, 30.76], [-6.94, -0.32, 43.67], [-10.91, -7.59, 43.67], [-12.42, -5.39, 42.78], [-13.41, -8.33, 42.78], [-10.92, -9.77, 41.92], [-8.93, -8.32, 41.87], [-11.47, -6.82, 41.11], [-2.39, -6.91, 41.12], [-12.92, -9.04, 40.22], [-8.93, -10.5, 40.22], [-10.39, -8.33, 39.41], [-11.45, -11.21, 39.41], [-12.92, -6.86, 38.55], [-10.92, -5.41, 38.51], [-9.44, -9.77, 37.66], [-12.4, -9.78, 37.66], [-6.93, -0.32, 36.81], [-10.92, -7.59, 36.82], [-12.38, -5.43, 36.07], [-13.43, -8.33, 36.02], [-10.9, -9.78, 35.13], [-8.93, -8.34, 35.08], [-11.43, -6.86, 34.25], [-2.44, -6.89, 34.26], [-12.9, -9.08, 33.43], [-8.95, -10.51, 33.34], [-10.4, -8.3, 32.5], [-11.46, -11.19, 32.44], [-13.01, -6.79, 32.02], [-10.95, -5.3, 31.9], [-9.42, -9.72, 30.71], [-12.83, -9.34, 30.7]], "relaxed_positions_A": [[-10.98, -9.42, 6.73], [-8.99, -11.11, 7.6], [-8.99, -6.36, 7.55], [-10.98, -1.55, 8.73], [-10.98, -7.59, 8.79], [-8.99, -3.76, 9.71], [-8.98, -10.14, 9.98], [-10.98, -5.22, 10.81], [-10.98, -0.42, 11.06], [-8.98, -2.25, 11.88], [-10.98, -8.07, 12.84], [-8.98, -6.26, 13.62], [-8.98, -11.0, 13.83], [-10.98, -4.33, 14.72], [-10.98, -9.64, 15.0], [-8.98, -2.0, 15.72], [-8.98, -7.3, 16.0], [-10.98, -0.63, 16.89], [-10.98, -5.38, 17.1], [-8.98, -3.57, 17.88], [-10.98, -9.39, 18.83], [-8.98, -11.2, 19.61], [-8.98, -6.45, 19.82], [-10.98, -1.49, 20.71], [-10.98, -7.81, 20.99], [-8.98, -3.82, 21.71], [-8.98, -10.15, 21.99], [-10.98, -5.18, 22.88], [-10.98, -0.44, 23.1], [-8.98, -2.25, 23.87], [-11.41, -8.18, 24.75], [-8.71, -5.3, 25.53], [-9.11, -11.1, 25.81], [-10.86, -5.14, 27.11], [-11.16, -9.66, 26.79], [-9.51, -1.53, 27.89], [-9.13, -8.16, 28.57], [-15.09, -10.48, 30.28], [-11.16, -7.3, 30.16], [-10.9, -3.24, 30.32], [-6.99, -9.42, 6.73], [-5.0, -11.11, 7.6], [-5.0, -6.36, 7.55], [-6.99, -1.55, 8.73], [-6.99, -7.59, 8.79], [-4.99, -3.76, 9.71], [-4.99, -10.14, 9.98], [-6.99, -5.22, 10.81], [-6.99, -0.42, 11.06], [-4.99, -2.25, 11.88], [-6.99, -8.07, 12.84], [-4.99, -6.26, 13.62], [-4.99, -11.0, 13.83], [-6.99, -4.33, 14.72], [-6.99, -9.64, 15.0], [-4.99, -2.0, 15.72], [-4.99, -7.3, 16.0], [-6.99, -0.63, 16.89], [-6.99, -5.38, 17.1], [-4.99, -3.57, 17.88], [-6.99, -9.39, 18.83], [-4.99, -11.2, 19.61], [-4.99, -6.45, 19.82], [-6.99, -1.49, 20.71], [-6.99, -7.81, 20.99], [-4.99, -3.82, 21.71], [-4.99, -10.15, 21.99], [-6.99, -5.18, 22.88], [-6.99, -0.44, 23.1], [-4.99, -2.25, 23.87], [-7.47, -7.68, 24.95], [-4.7, -5.91, 25.97], [-4.97, -11.32, 26.22], [-6.97, -4.25, 27.08], [-7.3, -9.38, 26.84], [-8.25, -11.54, 29.18], [-5.25, -7.48, 28.06], [-11.43, -11.2, 29.98], [-7.05, -4.91, 30.0], [-5.77, -2.21, 29.56], [-14.97, -9.42, 6.73], [-12.98, -11.11, 7.6], [-12.98, -6.36, 7.55], [-2.99, -1.55, 8.73], [-3.0, -7.59, 8.79], [-12.98, -3.76, 9.71], [-12.97, -10.14, 9.98], [-3.0, -5.22, 10.81], [-3.0, -0.42, 11.06], [-1.0, -2.25, 11.88], [-2.99, -8.07, 12.84], [-12.97, -6.26, 13.62], [-12.97, -11.0, 13.83], [-2.99, -4.33, 14.72], [-14.97, -9.64, 15.0], [-1.0, -2.0, 15.72], [-12.97, -7.3, 16.0], [-2.99, -0.63, 16.89], [-2.99, -5.38, 17.1], [-12.97, -3.57, 17.88], [-14.97, -9.39, 18.83], [-12.97, -11.2, 19.61], [-12.97, -6.45, 19.82], [-2.99, -1.49, 20.71], [-2.99, -7.81, 20.99], [-12.97, -3.82, 21.71], [-12.97, -10.15, 21.99], [-2.99, -5.18, 22.88], [-2.99, -0.44, 23.1], [-1.0, -2.25, 23.87], [-3.23, -8.03, 24.9], [-12.68, -5.83, 25.38], [-13.26, -11.24, 26.1], [-2.59, -4.8, 27.07], [-3.27, -9.38, 27.04], [-12.37, -1.58, 27.88], [-13.08, -8.26, 28.48], [-6.72, -9.07, 30.39], [-2.87, -6.06, 30.12], [-2.66, -2.07, 30.33], [-6.96, -9.05, 43.7], [-6.93, -4.69, 43.69], [-8.45, -2.49, 42.81], [-9.44, -5.43, 42.81], [-6.95, -6.87, 41.95], [-4.95, -5.42, 41.9], [-7.5, -3.92, 41.14], [-10.4, -4.01, 41.14], [-8.95, -6.14, 40.25], [-4.95, -7.6, 40.25], [-6.42, -5.43, 39.44], [-7.48, -8.31, 39.44], [-8.95, -3.96, 38.58], [-6.95, -2.51, 38.54], [-5.47, -6.87, 37.69], [-8.43, -6.87, 37.69], [-6.95, -9.05, 36.84], [-6.95, -4.69, 36.84], [-8.42, -2.5, 36.0], [-9.47, -5.42, 36.01], [-6.96, -6.87, 35.17], [-4.97, -5.43, 35.12], [-7.49, -3.96, 34.23], [-10.37, -3.94, 34.27], [-8.94, -6.15, 33.41], [-4.99, -7.59, 33.44], [-6.37, -5.42, 32.59], [-7.53, -8.33, 32.57], [-8.92, -3.95, 31.77], [-6.92, -2.62, 31.71], [-5.32, -6.94, 30.68], [-8.5, -7.01, 30.82], [-2.97, -6.14, 43.7], [-2.94, -1.78, 43.69], [-8.45, -11.22, 42.81], [-5.45, -2.52, 42.81], [-2.96, -3.96, 41.95], [-0.96, -2.51, 41.9], [-3.51, -1.01, 41.14], [-6.4, -1.1, 41.14], [-4.95, -3.23, 40.25], [-12.94, -4.69, 40.25], [-2.43, -2.52, 39.44], [-3.49, -5.4, 39.44], [-4.95, -1.05, 38.58], [-6.95, -11.23, 38.54], [-1.48, -3.96, 37.69], [-4.44, -3.97, 37.69], [-2.96, -6.14, 36.84], [-2.96, -1.78, 36.84], [-8.42, -11.23, 35.98], [-5.49, -2.49, 36.03], [-2.98, -3.95, 35.2], [-0.96, -2.48, 35.16], [-3.48, -1.04, 34.25], [-6.43, -1.04, 34.2], [-4.96, -3.24, 33.49], [-12.93, -4.66, 33.59], [-2.4, -2.58, 32.67], [-3.51, -5.37, 32.67], [-4.86, -1.15, 31.73], [-6.91, -11.33, 31.68], [-13.25, -4.06, 30.98], [-4.49, -3.92, 30.83], [-10.96, -3.23, 43.7], [-14.92, -10.51, 43.69], [-4.46, -8.31, 42.81], [-5.45, -11.25, 42.81], [-10.94, -1.05, 41.95], [-12.94, -11.23, 41.9], [-3.51, -9.73, 41.14], [-6.4, -9.82, 41.14], [-0.96, -0.32, 40.25], [-8.95, -1.78, 40.25], [-14.41, -11.25, 39.44], [-11.47, -2.49, 39.44], [-4.95, -9.78, 38.58], [-2.96, -8.33, 38.54], [-9.46, -1.05, 37.69], [-0.44, -1.06, 37.69], [-10.94, -3.24, 36.84], [-14.93, -10.51, 36.84], [-4.42, -8.34, 36.02], [-5.49, -11.23, 36.01], [-10.91, -1.06, 35.16], [-12.92, -11.25, 35.1], [-3.5, -9.77, 34.25], [-6.43, -9.82, 34.26], [-0.94, -0.36, 33.46], [-8.91, -1.75, 33.38], [-14.37, -11.25, 32.54], [-11.46, -2.49, 32.61], [-4.93, -9.82, 31.88], [-3.0, -8.32, 31.8], [-9.42, -0.98, 30.73], [-0.44, -0.99, 30.79], [-6.96, -0.32, 43.7], [-10.93, -7.6, 43.69], [-12.44, -5.4, 42.81], [-13.43, -8.34, 42.81], [-10.94, -9.78, 41.95], [-8.95, -8.33, 41.9], [-11.49, -6.83, 41.14], [-2.41, -6.92, 41.14], [-12.94, -9.05, 40.25], [-8.95, -10.51, 40.25], [-10.41, -8.34, 39.44], [-11.47, -11.22, 39.44], [-12.94, -6.87, 38.58], [-10.94, -5.42, 38.54], [-9.46, -9.78, 37.69], [-12.42, -9.78, 37.69], [-6.95, -0.33, 36.84], [-10.94, -7.6, 36.84], [-12.39, -5.44, 36.09], [-13.47, -8.33, 36.04], [-10.92, -9.79, 35.15], [-8.95, -8.35, 35.09], [-11.46, -6.86, 34.27], [-2.46, -6.89, 34.27], [-12.93, -9.07, 33.46], [-8.96, -10.53, 33.35], [-10.43, -8.34, 32.56], [-11.5, -11.18, 32.46], [-13.02, -6.8, 32.0], [-10.99, -5.31, 31.84], [-9.45, -9.68, 30.69], [-12.84, -9.41, 30.72]], "largest_force_eV_per_A": 0.062}, "notes_on_the_results": {"warnings": ["The joined cell has rearranged, moving an atom of Se in Sb₂Se₃ by 3.5 Å, and another search could end elsewhere.", "The crystals have begun to react or mix, and the values include that. These atoms have lost at least half of their shortest bonds to their own crystal, and are bonded to the other: 3 Se of Sb₂Se₃ (from Sb to V) and 3 Sb of Sb₂Se₃ (from Se to V)."]}, "run_times": ["structure search with the learned potential PET-MAD and D3 (248 atoms): 1,032 s on 16 vCPUs (AMD EPYC).", "r²SCAN+rVV10 potentials and edges of a bulk crystal in our DFT code (20 atoms): 27 s on 16 vCPUs (AMD EPYC).", "HSE06 band edges of a bulk crystal in our DFT code (20 atoms): 43 s on 16 vCPUs (AMD EPYC).", "r²SCAN+rVV10 relaxation of a slab in our DFT code, 4 runs (120 to 248 atoms): 262 to 4,165 s each on 16 vCPUs (Intel Xeon).", "r²SCAN+rVV10 single point of a slab in our DFT code (248 atoms): 604 s on 60 vCPUs (Intel Xeon).", "r²SCAN+rVV10 single point of a slab in our DFT code, 2 runs (120 to 128 atoms): 286 to 334 s each on 16 vCPUs (Intel Xeon)."]}